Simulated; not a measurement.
{"formula": "Ra4Au", "space_group": "Pm-3m", "property": "plasma frequency and Fermi velocity", "method": {"name": "r²SCAN", "program": "The DFT code and BoltzTraP2 26.3.1", "known_error": "In our tests on 28 metals, its plasma frequencies missed the measured ones by 13% in the median and were mostly too high, most of all in the magnets Fe and FeSn, at 1.7 and 2.6 times the measured."}, "notes": ["BoltzTraP2 interpolated the bands from 85 irreducible k-points. The sums over the Fermi surface are at 300 K, without spin–orbit coupling. The plasma frequency is Drude's, unscreened. All electrons are taken to have one mean free path λ, which isn't calculated. Correlations that make electrons heavier are left out.", "The remaining notes are on the crystal's structure and ground state.", "Nearly all the compounds of Ra from which the hull is built are copies of like elements' compounds, so a missing competing phase is likelier than usual."], "values": {"plasma_frequency_eV": 2.25, "rms_fermi_velocity_1e5_m_per_s": 4.85, "resistivity_times_mean_free_path_1e-16_ohm_m2": 51.4}, "structure": {"cell": {"a": 6.764}, "sites": [["Ra", "1a", 0, 0, 0], ["Ra", "3c", 0, 0.5, 0.5], ["Au", "1b", 0.5, 0.5, 0.5]], "relaxed_in": "r²SCAN", "starting_structure": "a guess, made by putting other elements into another crystal's structure, with its cell estimated from like compounds, by learned potentials and a fit to DFT's volumes"}, "ground_state": {"method": "r²SCAN", "program": "dft", "energy_above_hull_meV_per_atom": 0, "magnetic_order": "none"}, "notes_on_the_results": {"notes": ["On their own k-mesh, these sums have 0.51 states per eV and atom at the Fermi level."]}, "run_times": {"this_property": ["r²SCAN single point with band energies, 3 runs (5 atoms, 128 k-points): from 25 s (bands at 19 k-points) to 50 s (bands at 85 k-points) on 4 vCPUs (Intel Xeon), summing to 1.8 min.", "r²SCAN single point with band energies, 2 runs (5 atoms, 128 k-points, bands at 320 k-points): 28 to 43 s each on 16 vCPUs (Intel Xeon).", "BoltzTraP2, band interpolation and Boltzmann transport, 3 runs (5 atoms, 4 bands): from 2 s (19 irreducible k-points) to 2 s (85 irreducible k-points) on 4 vCPUs (AMD EPYC), summing to 6 s.", "Together these used 27 vCPU-minutes."]}}